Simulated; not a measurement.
{"formula": "Sc11Sb3O24", "space_group": "P1", "property": "Bader charges", "method": {"name": "r²SCAN, with Bader's analysis of the density", "program": "our DFT code", "known_error": "In our tests on over 100 crystals, our DFT code's and VASP's mean charges of an element differed by 0.01 e in the median, and by about 0.3 e at most, in perchlorates, where our DFT code's match a calculation with all the electrons."}, "notes": ["Sites are numbered by element in the order of the structure's list, and are given only where an element's atoms differ by 0.05 e or more.", "A Bader charge is not an oxidation state: in a salt it's usually smaller, and in an alloy it also counts how the atoms share the space.", "Our own script averages the atoms' charges, and gives any maximum of the density on a bond between two like atoms of a non-metal or metalloid to those atoms.", "The values leave out spin–orbit coupling.", "The remaining notes are on the crystal's structure and ground state.", "The gap in r²SCAN is typically 20 to 30% too narrow, by our tests."], "structure": {"cell": {"a": 7.86, "b": 7.888, "c": 7.935, "alpha": 71.56, "beta": 72.62, "gamma": 72.35}, "sites": [["Sc", "1a", 0, 0, 0], ["Sc", "1a", 0.0212, 0.7953, 0.6691], ["Sc", "1a", 0.1818, 0.3536, 0.8816], ["Sc", "1a", 0.218, 0.1567, 0.5544], ["Sc", "1a", 0.3196, 0.9736, 0.214], ["Sc", "1a", 0.5068, 0.5031, 0.4774], ["Sc", "1a", 0.5388, 0.287, 0.1694], ["Sc", "1a", 0.6856, 0.8661, 0.377], ["Sc", "1a", 0.7216, 0.6536, 0.0587], ["Sc", "1a", 0.8344, 0.4632, 0.6965], ["Sc", "1a", 0.895, 0.1862, 0.3487], ["Sb", "1a", 0.1105, 0.583, 0.2764], ["Sb", "1a", 0.4028, 0.6781, 0.8335], ["Sb", "1a", 0.6076, 0.0784, 0.7726], ["O", "1a", 0.0234, 0.3567, 0.4059], ["O", "1a", 0.0244, 0.2385, 0.7824], ["O", "1a", 0.1006, 0.1696, 0.1088], ["O", "1a", 0.1154, 0.9936, 0.4566], ["O", "1a", 0.1883, 0.8123, 0.1583], ["O", "1a", 0.2029, 0.8896, 0.781], ["O", "1a", 0.2497, 0.5113, 0.0394], ["O", "1a", 0.2905, 0.581, 0.6917], ["O", "1a", 0.3346, 0.4387, 0.3627], ["O", "1a", 0.3819, 0.2088, 0.6888], ["O", "1a", 0.4405, 0.0706, 0.364], ["O", "1a", 0.4739, 0.1585, 0.9992], ["O", "1a", 0.5187, 0.8399, 0.9004], ["O", "1a", 0.5278, 0.7498, 0.2784], ["O", "1a", 0.5973, 0.6721, 0.6063], ["O", "1a", 0.6058, 0.4923, 0.9364], ["O", "1a", 0.6953, 0.3051, 0.6351], ["O", "1a", 0.6965, 0.4086, 0.2594], ["O", "1a", 0.7481, 0.9874, 0.5529], ["O", "1a", 0.7803, 0.0863, 0.1882], ["O", "1a", 0.8282, 0.9356, 0.8676], ["O", "1a", 0.8881, 0.7168, 0.1847], ["O", "1a", 0.9379, 0.5627, 0.8614], ["O", "1a", 0.9737, 0.6612, 0.503]], "relaxed_in": "r²SCAN", "starting_structure": "a guess, made by putting other elements into another crystal's structure, and relaxing or resizing it with learned potentials"}, "values": {"mean_charges_e": {"Sc": 2.12, "Sb": 3.07, "O": -1.36}, "charges_of_unlike_sites_e": {"Sb1": 3.1, "Sb2": 3.03, "Sb3": 3.08}, "mean_basin_volumes_Å3": {"Sc": 8.5, "Sb": 9.1, "O": 13.0}}, "ground_state": {"method": "r²SCAN", "program": "our DFT code", "energy_above_hull_meV_per_atom": 0, "magnetic_order": "none"}, "run_times": {"this_property": ["Our DFT code, r²SCAN single point with Bader charges (38 atoms, 96 k-points): 52 s on 16 vCPUs (AMD EPYC)."]}}